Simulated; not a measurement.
{"formula": "Fr2TlGdF6", "space_group": "Fm-3m", "property": "orbital make-up of the electronic states", "method": {"name": "r²SCAN, with Löwdin's projections of the states", "program": "our DFT code", "known_error": "In our tests on 61 crystals, our DFT code and VASP agreed within 0.05 eV on a centre and 1 point on a share nine times in ten, but another choice of orbitals often changes a share by 10 to 60% of itself, and typically moves a centre by 0.1 eV, or by 0.3 for an early metal's d and 0.7 for a metal's p."}, "notes": ["Our DFT code projects the states on free atoms' orbitals, made orthogonal by Löwdin's method, and our own script averages over energy, so counts and shares are approximate.", "A shell's centre is the mean energy of the middle 80% of its filled states, over all its element's atoms, and its marks are the means around their 10% and 90% points. Its count includes its share of the bonds, so a formally empty shell has one too.", "What a shell has below the lowest energy that is counted, as in the 2s bands of N, O and F, is left out, so its count can be short.", "r²SCAN puts Gd's filled 4f states about 3 eV too high, and its empty ones too low.", "Energies are from the valence-band top, and states are counted down to −12 eV, or −17 for Tl 6s. A shell may have gaps between its marks, so its centre is a mean and needn't be a level. Weight in a distant band can pull a mark far out, and the centre too.", "The shares of the highest filled and the lowest empty state are means over any states that are degenerate with them. Those within 0.3 eV can differ, since a flatter band nearby can outweigh that state.", "The rest of the states lies in shells that aren't named, such as most elements' outer s, or in no orbital, as between the atoms. Most metals' empty p shells aren't projected on, so their neighbours' counts and shares take in part of that weight.", "The d shell of Gd is wide enough to take in part of the neighbours' states, so its weight in the filled states can be too high.", "These states are calculated without spin–orbit coupling, which would split Gd 4f and Tl 6p.", "The remaining notes are on the crystal's structure and ground state.", "Nearly all the compounds of Fr from which the hull is built are copies of like elements' compounds, so a missing competing phase is likelier than usual.", "Without spin–orbit coupling, the gap in r²SCAN of a halide of Tl or Pb is typically about 10% too narrow.", "With spin–orbit coupling a gap in r²SCAN is usually too narrow, so it needn't be nearer the real one than the gap without.", "r²SCAN can choose the wrong magnetic order, or give one to a crystal that really has none."], "caution": "The crystal's structure or ground state is in some doubt; see the notes after the results.", "values": {"filled_shells": {"Tl 6s": {"electrons_per_atom": 1.9, "centre_eV": -2.1, "lower_mark_eV": -4.8, "upper_mark_eV": -0.2}, "Tl 6p": {"electrons_per_atom": 0.5, "centre_eV": -3.84, "lower_mark_eV": -6.0, "upper_mark_eV": -2.5}, "Gd 5d": {"electrons_per_atom": 1.1, "centre_eV": -3.43, "lower_mark_eV": -5.2, "upper_mark_eV": -2.6}, "Gd 4f": {"electrons_per_atom": 7.1, "centre_eV": -1.97, "lower_mark_eV": -3.0, "upper_mark_eV": -1.4}, "F 2p": {"electrons_per_atom": 5.6, "centre_eV": -2.84, "lower_mark_eV": -3.8, "upper_mark_eV": -2.2}}, "shares_within_0.3_eV_of_the_valence_band_top_percent": {"Tl 6s": 46, "F 2p": 42, "Gd 4f": 5, "Gd 5d": 1, "the rest": 5}, "shares_within_0.3_eV_of_the_conduction_band_bottom_percent": {"Gd 4f": 86, "Tl 6p": 6, "F 2p": 1, "the rest": 6}, "shares_of_the_highest_filled_state_percent": {"F 2p": 46, "Tl 6s": 43, "Gd 4f": 6, "the rest": 4}, "shares_of_the_lowest_empty_state_percent": {"Gd 4f": 99, "the rest": 1}, "other_spins_edge_below_the_valence_band_top_eV": 0.14, "other_spins_edge_above_the_conduction_band_bottom_eV": 0.09, "top_and_bottom_have_opposite_spins": true}, "structure": {"cell": {"a": 9.773}, "sites": [["Fr", "8c", 0.25, 0.25, 0.25], ["Tl", "4a", 0, 0, 0], ["Gd", "4b", 0.5, 0.5, 0.5], ["F", "24e", 0.2737, 0, 0]], "relaxed_in": "r²SCAN", "starting_structure": "a guess, made by putting other elements into another crystal's structure, with its cell estimated from like compounds, by learned potentials and a fit to DFT's volumes"}, "ground_state": {"method": "r²SCAN", "program": "our DFT code", "energy_above_hull_meV_per_atom": 4, "magnetic_order": "ferromagnetic", "kind_of_order_is_decided_in_this_method": false}, "notes_on_the_results": {"notes": ["The remaining notes are on the crystal's structure and ground state.", "The magnetic order is undecided, since the lowest states are too close to rank with confidence.", "The gap depends on the order: in r²SCAN and on the same k-points, another state, with opposed spins and no net moment, has a gap that is 0.07 eV wider."]}, "run_times": {"this_property": ["Our DFT code, r²SCAN single point with density of states (10 atoms, 5×5×5 k-mesh, 10×10×10 k-mesh for the density of states, spin-polarised): 24 s on 16 vCPUs (Intel Xeon)."]}}